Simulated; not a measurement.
{"reaction": "IrCl3 + Si2Cl6 → Ir(SiCl3)Cl2 + SiCl4", "what": "Silylation in the gas: Cl on Ir changes places with SiCl3 on the Si of Si2Cl6.", "about": "One reaction of two uncharged molecules in the gas. The first is a precursor for atomic layer or chemical vapour deposition, a fragment of one or the product of its earlier exchanges, and the other a co-reactant, etchant, by-product or radical that it may meet. Such reactions run where doses overlap, and are only analogues of those on a surface. The reaction was listed by rule, so the same pair may react faster in another way, and its molecules may never have been made. Each is taken as a monomer, though some, such as BH3 and many of Al's, dimerise. Formulas show which atoms are joined, and no multiple bonds.", "method": {"program": "PySCF 2.15.1, in Gaussian basis sets with density fitting. Elements beyond Kr have scalar-relativistic core potentials, and lighter ones no relativity.", "search": "The learned potential OrbMol-v2 searched each molecule's shapes, conformers and spins. It sought the path from random guesses with the bonds half made, and by drawing the free molecules together, and followed each saddle down on both sides. Isomers of one complex are taken to interconvert freely.", "structures": "The lowest few forms of each molecule and the lowest path's saddles were relaxed in ωB97X-D3(BJ), in def2-TZVP with def2-SVP on C and H. So were that path's intermediates, and the reactants' complex and the deepest one where the potential binds them by over 34 kJ/mol, in one whole spin. That functional also gave the harmonic vibrations (by finite differences), the dipoles, the Mayer bond orders and the Hirshfeld charges, whose free atoms are spherical, spin-restricted Hartree–Fock ones.", "energies": "Single points on those structures in def2-TZVPD, with no counterpoise correction. ωB97M-V is the main method, and each molecule has the spin that is lowest in it. Open shells are unrestricted, and so is a singlet saddle, pair's complex or molecule with a partly filled d shell, where ωB97X-D3(BJ) finds that lower. Those states were tested for stability only in that functional, from which the others start. The d⁰ molecules of Cr, Ru and Os were tested too, unless a doubt says otherwise, but are taken as open shells only where all four functionals prefer that by 8 kJ/mol or more, since exact exchange favours it. Other singlet molecules are restricted and untested. r²SCAN has no exact exchange, and usually puts barriers too low. Spin–orbit coupling is left out, but for the levels of free O, OH and halogen atoms, which are from separate first-order PBE0 runs in our DFT code.", "CCSD(T)": "On restricted Hartree–Fock orbitals with a frozen core, in def2-TZVPP, plus MP2's change on going to def2-QZVPP. It isn't extrapolated to a complete basis. Transition metals' outer s and p shells, and the d shells of Ga to Br and In to I, are correlated in these valence bases with no counterpoise correction, which overbinds their saddles and complexes (by up to 26 kJ/mol, or 39%, in a few tests in MP2).", "thermal_terms": "Ideal gases at 1 bar, of rigid rotors with unscaled harmonic vibrations, each in one conformer. The entropy of modes under about 100 cm⁻¹ is damped by Grimme's formula. All the methods share these terms."}, "known_errors": ["Against measurements on small molecules, ωB97M-V missed three of our five marks. Its reaction enthalpies are off by 7 kJ/mol on average (8%) in 27 cases with no transition metal, which passed, and by 20 (24%) in 14 with one, which missed. Its 16 rates of abstraction are off threefold on average, which passed. Its 12 other rates are off twentyfold, and their changes between like cases by 106%, which missed. The worst are its only two of transition metals: Ti(NMe2)4 with NH3 is ten million times too slow, for no known reason, and Fe(CO)4 with H2, which changes spin, 20,000 times too fast. Its 20 activation energies are off by 7 kJ/mol (42%), which missed. In that order CCSD(T), which lacks that Ti case, is off by 6%, 16%, elevenfold, eightfold and 21%. Four more cases have no calculated rate. Nearly all the rates are of silanes and germanes, and none is of Mo, W, Ru, Rh or Ir, nor of an exchange between centres, a silylation, an addition to an oxo or a transfer of O.", "In 47 random cases with a rate, most of them small, a separate search from other random starts gave one over ten times higher in 1 (2%), by 300,000 times, and over ten times lower in 2.", "DFT refines only the potential's lowest saddle for a stage, unless that fails. "], "molecules": {"IrCl3": {"spin": "triplet", "other_spins_over_it_kJ_mol": {"singlet": {"ωB97M-V": 14.1, "PW6B95-D3(BJ)": 18.3, "PBE0-D3(BJ)": 24.4, "r²SCAN-D4": 32.8}}, "reacting_bonds": ["Ir–Cl 2.18 Å, order 1.14"], "charges_e": ["Ir +0.28"], "dipole_D": 1.08, "symmetry_number": 2}, "Si2Cl6": {"spin": "singlet", "reacting_bonds": ["Si–Si 2.31 Å, order 0.90"], "charges_e": ["Si +0.24"], "dipole_D": 0.0, "symmetry_number": 6}, "Ir(SiCl3)Cl2": {"spin": "triplet", "other_spins_over_it_kJ_mol": {"singlet": {"ωB97M-V": 13.7, "PW6B95-D3(BJ)": 15.9, "PBE0-D3(BJ)": 21.1, "r²SCAN-D4": 28.2}}, "reacting_bonds": ["Ir–Si 2.30 Å, order 1.03"], "charges_e": ["Ir +0.18"], "dipole_D": 1.01, "symmetry_number": 2}, "SiCl4": {"spin": "singlet", "reacting_bonds": ["Si–Cl 2.02 Å, order 1.25"], "charges_e": ["Si +0.34"], "dipole_D": 0.01, "symmetry_number": 12}}, "reaction_enthalpy_at_298_K_kJ_mol": {"ωB97M-V": -184.6, "PW6B95-D3(BJ)": -171.5, "PBE0-D3(BJ)": -165.6, "r²SCAN-D4": -169.1, "CCSD(T)": -173.6, "range": "19.0 kJ/mol, 11% of their mean size", "signs": "agree"}, "of_which_zero_point_kJ_mol": 1.2, "reaction_entropy_at_298_K_J_mol_K": -13.7, "ωB97M-V_reaction_free_energy_at_1_bar_kJ_mol": {"100 °C": -179.8, "200 °C": -179.0, "300 °C": -178.3, "400 °C": -177.6}, "paths": [{"whole_spin": "triplet", "tries": 192, "path": "The lowest found, which DFT didn't confirm whole, so it has no rate. A lower one may exist.", "stages": [{"no_saddle_in_DFT": "The potential has one between the reactants' complex and an intermediate. DFT converged no saddle from it.", "electronic_energy_of_the_potentials_saddle_over_the_free_reactants_kJ_mol": {"ωB97M-V": -17.4, "PW6B95-D3(BJ)": -31.4, "PBE0-D3(BJ)": -27.0, "r²SCAN-D4": -32.6, "range": "15.2 kJ/mol, 56% of their mean size", "signs": "agree"}}, {"saddle_between": "an intermediate that of the reacting bonds has only the old Ir–Cl and the new Ir–Si and the products' complex, by descents in DFT", "imaginary_mode_cm-1": "105i", "enthalpy_over_the_free_reactants_at_298_K_kJ_mol": {"ωB97M-V": -97.9, "PW6B95-D3(BJ)": -104.2, "PBE0-D3(BJ)": -105.1, "r²SCAN-D4": -116.9, "range": "19.0 kJ/mol, 18% of their mean size", "signs": "agree"}, "of_which_zero_point_kJ_mol": 2.5, "entropy_at_298_K_J_mol_K": -191.3, "parting": ["Ir–Cl 2.30 Å, order 0.70", "Si–Si 4.11 Å, order 0.00"], "forming": ["Ir–Si 2.31 Å, order 0.92", "Si–Cl 2.59 Å, order 0.41"], "other_bonds_between_the_two": ["Ir–Si 2.43 Å, order 0.65"], "charge_on_the_first_reactants_atoms_e": -0.15, "spin_on_them": 1.81, "structure_Å": "Ir 0.00 0.00 0.00; Cl 1.45 0.57 1.69; Cl -0.67 -0.22 -2.13; Cl -1.89 -0.53 1.12; Cl 2.69 3.18 0.41; Si 1.31 1.99 -0.48; Cl 2.05 1.75 -2.34; Cl -0.49 2.94 -0.34; Si 0.98 -2.09 -0.07; Cl -0.14 -3.43 -1.06; Cl 1.31 -2.83 1.78; Cl 2.75 -1.80 -1.02"}], "lowest_complexes_found": [{"what": "the products' complex", "enthalpy_over_the_free_reactants_at_298_K_kJ_mol": {"ωB97M-V": -207.9, "PW6B95-D3(BJ)": -187.6, "PBE0-D3(BJ)": -185.8, "r²SCAN-D4": -182.9, "range": "25.0 kJ/mol, 13% of their mean size", "signs": "agree"}, "entropy_at_298_K_J_mol_K": -166.2, "parting": ["Ir–Cl 4.37 Å, order 0.00", "Si–Si 5.22 Å, order 0.00"], "forming": ["Ir–Si 2.26 Å, order 1.04", "Si–Cl 2.00 Å, order 1.33"], "other_bonds_between_the_two": ["Ir–Cl 2.67 Å, order 0.23"], "charge_on_the_first_reactants_atoms_e": -0.25, "spin_on_them": 1.86}, {"what": "an intermediate that of the reacting bonds has only the old Ir–Cl and the new Ir–Si", "enthalpy_over_the_free_reactants_at_298_K_kJ_mol": {"ωB97M-V": -112.8, "PW6B95-D3(BJ)": -126.2, "PBE0-D3(BJ)": -125.7, "r²SCAN-D4": -140.9, "range": "28.1 kJ/mol, 22% of their mean size", "signs": "agree"}, "entropy_at_298_K_J_mol_K": -192.4, "parting": ["Ir–Cl 2.24 Å, order 0.94", "Si–Si 3.24 Å, order 0.17"], "forming": ["Ir–Si 2.38 Å, order 0.76", "Si–Cl 3.02 Å, order 0.12"], "other_bonds_between_the_two": ["Ir–Si 2.37 Å, order 0.77"], "charge_on_the_first_reactants_atoms_e": -0.04, "spin_on_them": 1.97}, {"what": "the reactants' complex", "enthalpy_over_the_free_reactants_at_298_K_kJ_mol": {"ωB97M-V": -58.3, "PW6B95-D3(BJ)": -52.6, "PBE0-D3(BJ)": -50.5, "r²SCAN-D4": -41.7, "range": "16.6 kJ/mol, 33% of their mean size", "signs": "agree"}, "entropy_at_298_K_J_mol_K": -173.4, "parting": ["Ir–Cl 2.27 Å, order 0.84", "Si–Si 2.33 Å, order 0.89"], "forming": ["Ir–Si 3.71 Å, order 0.00", "Si–Cl 3.28 Å, order 0.06"], "other_bonds_between_the_two": ["Ir–Cl 2.39 Å, order 0.46", "Cl–Si 3.12 Å, order 0.13"], "charge_on_the_first_reactants_atoms_e": -0.2, "spin_on_them": 1.96}]}], "doubts": ["An open 5d shell has strong spin–orbit coupling, which is left out, and can move these energies by tens of kJ/mol.", "Some of these results are doubtful; see the notes after them."], "notes_on_the_results": {"doubts": ["CCSD(T) is unsure for Ir(SiCl3)Cl2, whose T1 diagnostic is 0.070."]}, "run_times": ["search over shapes, conformers and spins, with the learned potential OrbMol-v2, 4 runs (4 to 8 atoms): 10 to 30 s each on 4 vCPUs (AMD EPYC, Intel Xeon).", "ωB97X-D3(BJ) relaxations and vibrations, and single points in four functionals, in PySCF, 2 runs (4 to 7 atoms): 2,136 to 6,718 s each on 16 vCPUs (AMD EPYC).", "ωB97X-D3(BJ) relaxations and vibrations, and single points in four functionals, in PySCF, 2 runs (5 to 8 atoms): 105 to 576 s each on 8 vCPUs (AMD EPYC).", "search for a reaction's path, with the learned potential OrbMol-v2, 2 runs (12 atoms): 313 to 595 s each on 16 vCPUs (AMD EPYC).", "a saddle search in PySCF, with no result as it passed its time limit: 60,004 s on 32 vCPUs (AMD EPYC).", "ωB97X-D3(BJ) saddle search and vibrations, and single points in four functionals, in PySCF (12 atoms): 59,423 s on 60 vCPUs (AMD EPYC).", "ωB97X-D3(BJ) saddle search and vibrations, and single points in four functionals, in PySCF (12 atoms): 22,177 s on 32 vCPUs (AMD EPYC).", "ωB97X-D3(BJ) relaxation of a complex, its vibrations, and single points in four functionals, in PySCF, 3 runs (12 atoms): 5,310 to 8,657 s each on 32 vCPUs (AMD EPYC).", "CCSD(T) in a triple-zeta basis, and MP2 in that and a quadruple-zeta one, in PySCF, 2 runs (4 to 5 atoms): 164 to 628 s each on 8 vCPUs (AMD EPYC).", "CCSD(T) in a triple-zeta basis, and MP2 in that and a quadruple-zeta one, in PySCF (8 atoms): 1,452 s on 16 vCPUs (AMD EPYC).", "CCSD(T) in a triple-zeta basis, and MP2 in that and a quadruple-zeta one, in PySCF (7 atoms): 10,705 s on 32 vCPUs (AMD EPYC)."]}